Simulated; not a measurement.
{"series": "Adsorption of the compounds M(NMe2)4 on fluorinated rutile TiO₂(110), with 5.2 terminal F and 5.2 bridging F per nm²", "what_changes": "the central atom M", "about": "These values are gathered from the members' own records, and the series may have further members that aren't given here. A pair of members is compared in the methods that have both. The methods disagree on it if two put it in opposite orders, each by more than any stated margin, and it's otherwise too close to tell if one is within that margin. Signs are counted likewise. A percentage is null where the mean size is within the margin. Agreement between methods doesn't show that they're right.", "quantities": [{"quantity": "adsorption energy, in eV", "methods_and_checks": ["Plane-wave PAW DFT, with one adsorbate in a periodic slab's cell. A learned potential proposed the poses, r²SCAN+rVV10 relaxed the best, and the other functionals took its lowest structure, which they relaxed again on metals and left as it was elsewhere, so another form may be lower in them. Each value is for the lowest structure found in which the adsorbate stays whole, counted from the clean slab and the free adsorbate, and is negative for binding. A member that reacted in every start, or in effect in its lowest structure, is missing. Reactions weren't searched for and no barrier was calculated, so a member with no remark on a lower product may be only metastable too. Members can also differ in their cell, as each one's coverage shows, and unlike surfaces in their slab's thickness and in how fully they're ended."], "members": [{"member": "Ti(NMe2)4", "note": "0.9 per nm²; Ti bonded to the surface's F at 2.12 Å; counted from a metastable form of the clean slab; the search also met a lower product of a reaction, at -2.85 eV in r²SCAN+rVV10; that product may have a partly filled band, so its energy may depend more than usual on the coverage; its class is unchecked against measurements; its own record has a doubt", "r²SCAN+rVV10": -1.75, "rev-vdW-DF2": -1.48, "RPBE-D3": -1.58, "HSE06-D3": -1.42}, {"member": "Zr(NMe2)4", "note": "0.9 per nm²; Zr bonded to the surface's F at 2.11 Å; counted from a metastable form of the clean slab; the search also met a lower product of a reaction, at -4.58 eV in r²SCAN+rVV10; that product may have a partly filled band, so its energy may depend more than usual on the coverage; its class is unchecked against measurements; its own record has a doubt", "r²SCAN+rVV10": -2.85, "rev-vdW-DF2": -2.38, "RPBE-D3": -2.48, "HSE06-D3": -2.21}, {"member": "Sn(NMe2)4", "note": "0.9 per nm²; Sn bonded to the surface's F at 2.10 Å; counted from a metastable form of the clean slab; its class is unchecked against measurements; its own record has a doubt", "r²SCAN+rVV10": -1.72, "rev-vdW-DF2": -1.35, "RPBE-D3": -1.4, "HSE06-D3": -0.82}, {"member": "Hf(NMe2)4", "note": "0.9 per nm²; Hf bonded to the surface's F at 2.08 Å; counted from a metastable form of the clean slab; the search also met a lower product of a reaction, at -4.57 eV in r²SCAN+rVV10; that product may have a partly filled band, so its energy may depend more than usual on the coverage; its class is unchecked against measurements; its own record has a doubt", "r²SCAN+rVV10": -2.85, "rev-vdW-DF2": -2.37, "RPBE-D3": -2.47, "HSE06-D3": -2.17}], "agreement": {"margin": 0.05, "all methods": {"on_each_member's_sign": {"agree": 4, "disagree": 0}, "on_each_pair's_order": {"agree": 4, "disagree": 0, "too_close_to_tell": 2}}, "rev-vdW-DF2 against r²SCAN+rVV10": {"on_each_member's_sign": {"agree": 4, "disagree": 0}, "on_each_pair's_order": {"agree": 4, "disagree": 0, "too_close_to_tell": 2}, "mean_difference": 0.398, "mean_absolute_difference_as_percent_of_the_mean_size": 17.3, "mean_absolute_difference_in_changes_between_members_as_percent_of_their_mean_size": 16.3}, "RPBE-D3 against r²SCAN+rVV10": {"on_each_member's_sign": {"agree": 4, "disagree": 0}, "on_each_pair's_order": {"agree": 4, "disagree": 0, "too_close_to_tell": 2}, "mean_difference": 0.31, "mean_absolute_difference_as_percent_of_the_mean_size": 13.5, "mean_absolute_difference_in_changes_between_members_as_percent_of_their_mean_size": 15.1}, "HSE06-D3 against r²SCAN+rVV10": {"on_each_member's_sign": {"agree": 4, "disagree": 0}, "on_each_pair's_order": {"agree": 4, "disagree": 0, "too_close_to_tell": 2}, "mean_difference": 0.638, "mean_absolute_difference_as_percent_of_the_mean_size": 27.8, "mean_absolute_difference_in_changes_between_members_as_percent_of_their_mean_size": 39.0}}}]}